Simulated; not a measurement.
{"formula": "Sc3Hg4Cd", "space_group": "R-3m", "property": "Bader charges", "method": {"name": "r²SCAN, with Bader's analysis of the density", "program": "our DFT code", "known_error": "In our tests on over 100 crystals, our DFT code's and VASP's mean charges of an element differed by 0.01 e in the median, and by about 0.3 e at most, in perchlorates, where our DFT code's match a calculation with all the electrons."}, "notes": ["Sites are numbered by element in the order of the structure's list, and are given only where an element's atoms differ by 0.05 e or more.", "A Bader charge is not an oxidation state: in a salt it's usually smaller, and in an alloy it also counts how the atoms share the space.", "Our own script averages the atoms' charges, and gives any maximum of the density on a bond between two like atoms of a non-metal or metalloid to those atoms.", "Electrons between the atoms, as in an electride, count as an atom's unless the density has a maximum there.", "The values leave out spin–orbit coupling."], "values": {"mean_charges_e": {"Sc": 1.56, "Hg": -1.19, "Cd": 0.11}, "charges_of_unlike_sites_e": {"Hg1": -1.14, "Hg2": -1.25}, "mean_basin_volumes_Å3": {"Sc": 12.1, "Hg": 28.3, "Cd": 20.5}}, "structure": {"cell": {"a": 4.902, "c": 24.487}, "sites": [["Sc", "3a", 0, 0, 0], ["Sc", "6c", 0, 0, 0.2444], ["Hg", "6c", 0, 0, 0.1212], ["Hg", "6c", 0, 0, 0.3687], ["Cd", "3b", 0, 0, 0.5]], "relaxed_in": "r²SCAN", "starting_structure": "a guess, made by putting other elements into another crystal's structure, and relaxing or resizing it with learned potentials"}, "ground_state": {"method": "r²SCAN", "program": "our DFT code", "energy_above_hull_meV_per_atom": 0, "magnetic_order": "none"}, "run_times": {"this_property": ["Our DFT code, r²SCAN single point with Bader charges (8 atoms, 500 k-points): 16 s on 4 vCPUs (Intel Xeon)."]}}